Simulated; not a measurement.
{"reaction": "TiHF3 + AlH3 → TiH2F2 + AlH2F", "what": "Exchange of ligands in the gas: F on Ti changes places with H on the Al of AlH3.", "about": "One reaction of two uncharged molecules in the gas. The first is a precursor for atomic layer or chemical vapour deposition, a fragment of one or the product of its earlier exchanges, and the other a co-reactant, etchant, by-product or radical that it may meet. Such reactions run where doses overlap, and are only analogues of those on a surface. The reaction was listed by rule, so the same pair may react faster in another way, and its molecules may never have been made. Each is taken as a monomer, though some, such as BH3 and many of Al's, dimerise. Formulas show which atoms are joined, and no multiple bonds.", "method": {"program": "PySCF 2.15.1, in Gaussian basis sets with density fitting. Elements beyond Kr have scalar-relativistic core potentials, and lighter ones no relativity.", "search": "The learned potential OrbMol-v2 searched each molecule's shapes, conformers and spins. It sought the path from random guesses with the bonds half made, and by drawing the free molecules together, and followed each saddle down on both sides. Isomers of one complex are taken to interconvert freely.", "structures": "The lowest few forms of each molecule and the lowest path's saddles were relaxed in ωB97X-D3(BJ), in def2-TZVP with def2-SVP on C and H. So were that path's intermediates, and the reactants' complex and the deepest one where the potential binds them by over 34 kJ/mol, in one whole spin. That functional also gave the harmonic vibrations (by finite differences), the dipoles, the Mayer bond orders and the Hirshfeld charges, whose free atoms are spherical, spin-restricted Hartree–Fock ones.", "energies": "Single points on those structures in def2-TZVPD, with no counterpoise correction. ωB97M-V is the main method, and each molecule has the spin that is lowest in it. Open shells are unrestricted, and so is a singlet saddle, pair's complex or molecule with a partly filled d shell, where ωB97X-D3(BJ) finds that lower. Those states were tested for stability only in that functional, from which the others start. The d⁰ molecules of Cr, Ru and Os were tested too, unless a doubt says otherwise, but are taken as open shells only where all four functionals prefer that by 8 kJ/mol or more, since exact exchange favours it. Other singlet molecules are restricted and untested. r²SCAN has no exact exchange, and usually puts barriers too low. Spin–orbit coupling is left out, but for the levels of free O, OH and halogen atoms, which are from separate first-order PBE0 runs in our DFT code.", "CCSD(T)": "On restricted Hartree–Fock orbitals with a frozen core, in def2-TZVPP, plus MP2's change on going to def2-QZVPP. It isn't extrapolated to a complete basis. Transition metals' outer s and p shells, and the d shells of Ga to Br and In to I, are correlated in these valence bases with no counterpoise correction, which overbinds their saddles and complexes (by up to 26 kJ/mol, or 39%, in a few tests in MP2).", "thermal_terms": "Ideal gases at 1 bar, of rigid rotors with unscaled harmonic vibrations, each in one conformer. The entropy of modes under about 100 cm⁻¹ is damped by Grimme's formula. All the methods share these terms.", "rates": "Transition-state theory from the free reactants over each saddle, with Eckart's tunnelling. That is in series with their meeting, as hard spheres 5 Å across, and with the products' parting, by detailed balance with such a meeting (or for a single product, with its falling apart at kT/h). They're forward rates, in the limit of high pressure, with any complex in a steady state. An error of 10 kJ/mol changes one eightfold at 300 °C. The shared entropies' error can be tenfold too, and isn't in the spread."}, "known_errors": ["Against measurements on small molecules, ωB97M-V missed three of our five marks. Its reaction enthalpies are off by 7 kJ/mol on average (8%) in 27 cases with no transition metal, which passed, and by 20 (24%) in 14 with one, which missed. Its 16 rates of abstraction are off threefold on average, which passed. Its 12 other rates are off twentyfold, and their changes between like cases by 106%, which missed. The worst are its only two of transition metals: Ti(NMe2)4 with NH3 is ten million times too slow, for no known reason, and Fe(CO)4 with H2, which changes spin, 20,000 times too fast. Its 20 activation energies are off by 7 kJ/mol (42%), which missed. In that order CCSD(T), which lacks that Ti case, is off by 6%, 16%, elevenfold, eightfold and 21%. Four more cases have no calculated rate. Nearly all the rates are of silanes and germanes, and none is of Mo, W, Ru, Rh or Ir, nor of an exchange between centres, a silylation, an addition to an oxo or a transfer of O.", "In 47 random cases with a rate, most of them small, a separate search from other random starts gave one over ten times higher in 1 (2%), by 300,000 times, and over ten times lower in 2.", "DFT refines only the potential's lowest saddle for a stage, unless that fails. "], "molecules": {"TiHF3": {"spin": "singlet", "reacting_bonds": ["Ti–F 1.75 Å, order 0.98"], "dipole_D": 0.28, "symmetry_number": 3}, "AlH3": {"spin": "singlet", "reacting_bonds": ["Al–H 1.59 Å, order 0.95"], "charges_e": ["Al +0.49"], "dipole_D": 0.0, "symmetry_number": 6}, "TiH2F2": {"spin": "singlet", "reacting_bonds": ["Ti–H 1.68 Å, order 0.97"], "dipole_D": 0.52, "symmetry_number": 2}, "AlH2F": {"spin": "singlet", "reacting_bonds": ["Al–F 1.66 Å, order 1.08"], "charges_e": ["Al +0.61"], "dipole_D": 1.37, "symmetry_number": 2}}, "reaction_enthalpy_at_298_K_kJ_mol": {"ωB97M-V": 24.9, "PW6B95-D3(BJ)": 29.0, "PBE0-D3(BJ)": 34.3, "r²SCAN-D4": 39.5, "CCSD(T)": 26.5, "range": "14.6 kJ/mol, 47% of their mean size", "signs": "agree"}, "of_which_zero_point_kJ_mol": 0.5, "reaction_entropy_at_298_K_J_mol_K": 16.9, "ωB97M-V_reaction_free_energy_at_1_bar_kJ_mol": {"100 °C": 18.5, "200 °C": 16.8, "300 °C": 15.1, "400 °C": 13.3}, "paths": [{"whole_spin": "singlet", "tries": 88, "path": "The lowest found. A lower one may exist.", "stages": [{"no_barrier": "On the potential the free reactants can fall together into an intermediate with both the old and the new bonds with no barrier. ωB97X-D3(BJ) single points at 20 places on that approach, from +0 to -133 kJ/mol over those molecules in their lowest spins, show none over 4 kJ/mol, though one between two of them wouldn't show, and that functional and basis tend to bind more than ωB97M-V does."}, {"no_saddle_in_DFT": "The potential has one between an intermediate with both the old and the new bonds and the products' complex. DFT converged one from it, but its descents didn't reach those minima.", "electronic_energy_of_the_potentials_saddle_over_the_free_reactants_kJ_mol": {"ωB97M-V": -95.5, "PW6B95-D3(BJ)": -104.8, "PBE0-D3(BJ)": -100.1, "r²SCAN-D4": -103.4, "range": "9.3 kJ/mol, 9% of their mean size", "signs": "agree"}}], "lowest_complexes_found": [{"what": "an intermediate with both the old and the new bonds", "enthalpy_over_the_free_reactants_at_298_K_kJ_mol": {"ωB97M-V": -108.4, "PW6B95-D3(BJ)": -113.9, "PBE0-D3(BJ)": -111.7, "r²SCAN-D4": -114.5, "range": "6.1 kJ/mol, 5% of their mean size", "signs": "agree"}, "entropy_at_298_K_J_mol_K": -142.3, "parting": ["Ti–F 2.00 Å, order 0.37", "Al–H 1.74 Å, order 0.42"], "forming": ["Ti–H 1.81 Å, order 0.55", "Al–F 1.80 Å, order 0.61"], "other_bonds_between_the_two": ["Ti–Al 2.84 Å, order 0.24"], "charge_on_the_first_reactants_atoms_e": -0.05}, {"what": "the products' complex", "enthalpy_over_the_free_reactants_at_298_K_kJ_mol": {"ωB97M-V": -110.4, "PW6B95-D3(BJ)": -105.7, "PBE0-D3(BJ)": -95.3, "r²SCAN-D4": -91.3, "range": "19.1 kJ/mol, 19% of their mean size", "signs": "agree"}, "entropy_at_298_K_J_mol_K": -144.2, "parting": ["Ti–F 2.00 Å, order 0.38", "Al–H 3.90 Å, order 0.00"], "forming": ["Ti–H 1.65 Å, order 0.95", "Al–F 1.82 Å, order 0.58"], "other_bonds_between_the_two": ["F–Al 1.82 Å, order 0.58"], "charge_on_the_first_reactants_atoms_e": -0.07}, {"what": "the reactants' complex", "enthalpy_over_the_free_reactants_at_298_K_kJ_mol": {"ωB97M-V": -82.9, "PW6B95-D3(BJ)": -96.6, "PBE0-D3(BJ)": -101.0, "r²SCAN-D4": -109.7, "range": "26.8 kJ/mol, 27% of their mean size", "signs": "agree"}, "entropy_at_298_K_J_mol_K": -135.5, "parting": ["Ti–F 1.74 Å, order 1.02", "Al–H 1.73 Å, order 0.43"], "forming": ["Ti–H 1.82 Å, order 0.51", "Al–F 3.68 Å, order 0.00"], "other_bonds_between_the_two": ["Ti–Al 2.78 Å, order 0.44", "H–Al 1.69 Å, order 0.51"], "charge_on_the_first_reactants_atoms_e": -0.03}]}], "rates": {"no_saddle": "The methods enter only by the reaction's free energy, so their agreement says nothing of the rate's error.", "°C": [100, 200, 300, 400], "log10_rate_constant_cm3_per_molecule_and_s": {"ωB97M-V": [-12.0, -11.2, -10.7, -10.3], "PW6B95-D3(BJ)": [-12.6, -11.7, -11.1, -10.6], "PBE0-D3(BJ)": [-13.3, -12.2, -11.5, -11.0], "r²SCAN-D4": [-14.1, -12.8, -12.0, -11.5], "CCSD(T)": [-12.2, -11.4, -10.8, -10.5], "range": [2.1, 1.6, 1.3, 1.2]}, "ωB97M-V_log10_chance_per_collision": [-2.7, -1.9, -1.5, -1.1], "ωB97M-V_limited_at_300_°C_by": "the products' parting, so this is only a ceiling, and the need to line up can make the real rate far lower"}, "doubts": ["Some of these results are doubtful; see the notes after them."], "notes_on_the_results": {"doubts": ["A stage of the singlet path has no saddle in DFT, and its rate takes that stage to be no bottleneck."]}, "run_times": ["search over shapes, conformers and spins, with the learned potential OrbMol-v2, 4 runs (4 to 5 atoms): 10 to 18 s each on 4 vCPUs (AMD EPYC, Intel Xeon).", "ωB97X-D3(BJ) relaxations and vibrations, and single points in four functionals, in PySCF, 4 runs (4 to 5 atoms): 15 to 113 s each on 4 vCPUs (AMD EPYC).", "search for a reaction's path, with the learned potential OrbMol-v2 (9 atoms): 230 s on 16 vCPUs (AMD EPYC).", "ωB97X-D3(BJ) single points along a path, in PySCF (9 atoms): 184 s on 8 vCPUs (AMD EPYC).", "ωB97X-D3(BJ) saddle search and vibrations, and single points in four functionals, in PySCF (9 atoms): 879 s on 8 vCPUs (AMD EPYC).", "ωB97X-D3(BJ) relaxation of a complex, its vibrations, and single points in four functionals, in PySCF, 3 runs (9 atoms): 317 to 343 s each on 8 vCPUs (AMD EPYC).", "CCSD(T) in a triple-zeta basis, and MP2 in that and a quadruple-zeta one, in PySCF (5 atoms): 88 s on 8 vCPUs (AMD EPYC).", "CCSD(T) in a triple-zeta basis, and MP2 in that and a quadruple-zeta one, in PySCF, 3 runs (4 to 5 atoms): 7 to 105 s each on 4 vCPUs (AMD EPYC)."]}